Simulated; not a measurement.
{"material": "Cmcm NiB(110) on P6₃22 CaTa₄O₁₁(10-12)", "family": "metals on semiconductors and insulators", "design": {"substrate": "CaTa4O11", "film": "NiB", "fit": 1}, "method": "One abrupt interface between two stoichiometric slabs in vacuum, at 0 K, with the film strained to the substrate. Indices are on the axes of each space group's standard setting. Each crystal was relaxed beforehand in r²SCAN+rVV10 in VASP. The learned potential PET-MAD ranked its faces and endings, and with D3 chose the arrangement, and but for magnetic metals and some other magnets set the film's thinning and inner displacements and each slab's far face, which DFT holds as they are. r²SCAN+rVV10 in our DFT code (PAW, 480 eV, dipole correction) relaxed up to 6 Å on each side of the interface, and the same atoms of each slab alone, for up to three pairs of endings. The values are those of the pair with the highest work of separation less the cost of its two cuts, which is the potential's less what the bare slabs gain in DFT. That pair's bare substrate is then looked up in a table, made once beforehand, of the slabs that this library's calculations relaxed for the same cut of that face. The lowest in the same cell and on the same k-mesh is taken, unless one on another mesh, or in a smaller cell that tiles this one, is clearly lower. Any with more paired anions is passed over. The table's slab is run as it stands, in this cell and on this k-mesh, and here it's 0.23 J/m² lower than the search's own. So the work of separation, the substrate's bare levels and the dipole are that slab's. The bare film is the search's own, and may not be its lowest. The field that carries the joined cell's band edges to the interface is still fitted with the search's own slab. Band edges are those of the unstrained bulk crystals in HSE06, plus any spin–orbit shift, lined up by the atoms' potentials in each slab's middle, and followed to the interface along any field there. The spin–orbit shifts of CaTa₄O₁₁ are from r²SCAN in VASP.", "check_against_measurements": {"summary": "The barriers were compared with published measurements on 249 pairs, whatever face was measured and with a pair's two barriers related by its measured gap, and were 0.45 eV off for electrons and 0.53 for holes (root mean square), with the largest misses on wide gaps. Their differences between two substrates under one metal beat predicting none, though for electrons only narrowly without the gaps of over 5 eV, but those between two metals on one substrate didn't: they were 0.44 eV off against 0.38, though 70% of those measured at 0.2 eV or more had the right sign. The works were compared with those of 62 pairs, mostly from liquid drops on ceramics or glass and then raised by 28% (the median by which the solid metals' calculated surface energies exceed their liquids' measured surface tensions), and were 0.76 J/m² too high on average, most of all on nitrides, SiC and diamond, and their differences were worse than predicting none (1.04 against 0.54 J/m²). The dipole is unchecked. Where two metals' barriers were calculated to differ by 0.65 eV or more, the measured difference was typically a third of that, so a ranking of metals is the calculation's, and may not hold in real contacts. The 25 electron barriers that were calculated at 0.6 eV or less, with 1.5 eV or more for holes, were 0.5 eV too low on average. About a fifth of the library was added after this comparison: most of its magnets, ordered alloys and semimetals, every crystal of over 24 atoms, and those with Pr, Nd or a noble gas. Eleven electron barriers with those metals, seven of them Cr's, were then 0.77 eV off, or 0.43 without Cr on BN, which was 2.2 eV too low. Three more were stopped unfinished.", "properties": {"electron barrier": {"bar": "missed, with an error in a change of substrate of 0.63 eV, against a bar of 0.40 and 1.31 for predicting no change", "least_change_taken_as_resolved": "0.65 eV"}, "hole barrier": {"bar": "missed, with an error in a change of substrate of 0.80 eV, against a bar of 0.40 and 1.71 for predicting no change", "least_change_taken_as_resolved": "0.8 eV"}}, "failed": {"a barrier's change between two metals on one substrate": "an error of 0.44 eV, against a bar of 0.40 and 0.38 for predicting no change", "work of separation": "an error in a change of 1.04 J/m², against a bar of 0.45 and 0.54 for predicting no change"}}, "known_limit": "Against measurements of liquid metals on crystals with a gap, this method's works of separation did worse than predicting no change. They are those of ideal, clean faces, and can be many times the measured ones, above all on diamond, SiC and nitrides.", "warnings": ["Only those faces of CaTa₄O₁₁ that have small cells were tried, so it may have one of lower energy.", "Nothing tests how far the two crystals would react in time, or whether this interface could be grown. Other faces, endings or oxygen contents can give very different values."], "caution": "Some of these results are doubtful; see the notes after them.", "substrate": {"formula": "CaTa4O11", "space_group": "P6_322", "lattice_lengths_A": [6.202, 6.202, 12.276], "face": "(10-12)", "cells_in_the_ending": 1, "outer_planes_before_relaxing": "Ta₂O₂, O₆ at 0.6 Å, CaTaO at 1.0 Å, Ta₂O₃ at 1.6 Å", "on_the_relaxed_bare_face": "each element's outermost atom lies at a depth of 0.0 Å for O, 0.8 Å for Ta and 1.2 Å for Ca", "hse06_gap_eV": 4.95, "r2scan_rvv10_gap_without_spin_orbit_coupling_eV": 4.12, "spin_orbit_coupling_included": true, "bare_ionisation_energy_eV": 7.97, "bare_electron_affinity_eV": 3.03}, "film": {"formula": "NiB", "space_group": "Cmcm", "lattice_lengths_A": [2.908, 7.304, 2.959], "face": "(110)", "cells_in_the_ending": 1, "outer_planes_before_relaxing": "Ni, B at 0.8 Å, B at 1.1 Å, Ni at 1.9 Å", "on_the_relaxed_bare_face": "each element's outermost atom lies at a depth of 0.0 Å for Ni and 0.1 Å for B", "note": "The lattice lengths are the unstrained crystal's, and the bare levels the strained film's.", "bare_work_function_eV": 4.92}, "fit": "8 cells of NiB(110) on 1 of CaTa₄O₁₁(10-12), with [001] along [1-210], in 101.2 Å² and 288 atoms; the film is strained by +4.8% and +3.8% in the plane and −4.1% along its normal", "values": {"electron_barrier_eV": 1.65, "hole_barrier_eV": 3.3, "work_of_separation_J_per_m2": 1.09, "shortest_distance_across_A": 1.43, "interface_dipole_eV": 0.24}, "standard_errors": {}, "definitions": {"electron_barrier_eV": "The substrate's conduction edge less the Fermi level.", "hole_barrier_eV": "The Fermi level less the substrate's valence edge.", "work_of_separation_J_per_m2": "The energy to part the interface into two relaxed slabs, with the film still strained.", "shortest_distance_across_A": "The shortest distance between an atom of the substrate and one of the film.", "interface_dipole_eV": "How far joining raises the film's levels against the substrate's, from where a common vacuum level puts them."}, "search": ["the learned potential PET-MAD, with D3's dispersion, relaxed 32 placings, and has a work of separation of 1.41 J/m² for this one, against its own bare slabs", "CaTa₄O₁₁ ends, before relaxing and in one cell of its face, in Ta₂O₂, O₆ at 0.6 Å, CaTaO at 1.0 Å, Ta₂O₃ at 1.6 Å", "NiB ends, before relaxing and in one cell of its face, in Ni, B at 0.8 Å, B at 1.1 Å, Ni at 1.9 Å"], "other_endings": [], "bonding": "shortest distance across 1.43 Å (B–O, the film's atom first); contacts within 1.17 times their covalent radii and 0.7 Å of both atoms' shortest: B–O 1.0 per nm² at 1.43 Å, Ni–O 5.9 per nm² at 1.91–2.16 Å, B–Ta 4.9 per nm² at 2.35–2.94 Å, Ni–Ta 3.0 per nm² at 2.80–2.84 Å, B–Ca 1.0 per nm² at 3.03 Å, Ni–Ca 1.0 per nm² at 3.21 Å", "structure": {"cell_A": [[6.202, 0.0, 0.0], [0.0, 16.313, 0.0], [0.0, 0.0, 43.2]], "symbols": "O O Ta Ta O O O O O O Ca Ta O O Ta Ta O O O O Ca Ta O O O O O O Ta Ta O O O O Ta Ta O O O O O O Ca Ta O O Ta Ta O O O O Ca Ta O O O O O O Ta Ta O O O O Ta Ta O O O O O O Ca Ta O O Ta Ta O O O O Ca Ta O O O O O O Ta Ta O O O O Ta Ta O O O O O O Ca Ta O O Ta Ta O O O O Ca Ta O O O O O O Ta Ta O O O O Ta Ta O O O O O O Ca Ta O O Ta Ta O O O O Ca Ta O O O O O O Ta Ta O O Ni B B Ni Ni B B Ni Ni B B Ni Ni B B Ni Ni B B Ni Ni B B Ni Ni B B Ni Ni B B Ni Ni B B Ni Ni B B Ni Ni B B Ni Ni B B Ni Ni B B Ni Ni B B Ni Ni B B Ni Ni B B Ni Ni B B Ni Ni B B Ni Ni B B Ni Ni B B Ni Ni B B Ni Ni B B Ni Ni B B Ni Ni B B Ni Ni B B Ni Ni B B Ni Ni B B Ni Ni B B Ni Ni B B Ni Ni B B Ni Ni B B Ni Ni B B Ni", "substrate_atoms": 160, "positions_from_the_learned_potential_A": [[3.52, 1.74, 6.73], [0.89, 11.97, 6.88], [5.05, 0.98, 7.41], [4.06, 9.02, 7.39], [1.58, 6.74, 7.15], [5.7, 9.68, 6.86], [2.38, 3.98, 7.21], [1.93, 14.85, 7.28], [2.39, 9.68, 6.88], [0.6, 1.58, 6.95], [6.18, 13.73, 7.84], [2.89, 5.69, 7.81], [4.28, 7.17, 7.55], [4.72, 15.5, 7.69], [2.03, 2.24, 8.08], [0.97, 10.57, 7.95], [5.04, 1.66, 9.05], [4.06, 9.75, 9.01], [4.72, 4.85, 8.51], [3.99, 13.25, 8.78], [0.07, 6.83, 9.0], [2.9, 14.9, 8.78], [0.77, 3.16, 9.29], [2.21, 11.35, 9.33], [2.14, 5.8, 9.51], [2.45, 0.59, 9.02], [6.0, 11.69, 9.25], [1.39, 14.0, 9.63], [4.12, 11.6, 9.87], [5.05, 3.53, 9.85], [0.52, 9.09, 9.66], [3.1, 3.09, 9.72], [0.02, 4.86, 10.73], [3.63, 15.09, 10.85], [1.98, 4.36, 10.92], [1.06, 12.55, 10.89], [4.66, 10.33, 11.28], [3.06, 12.35, 11.33], [5.6, 7.31, 11.27], [5.12, 2.34, 11.43], [5.41, 12.98, 11.29], [3.88, 4.76, 11.32], [3.16, 0.92, 11.63], [0.02, 9.19, 11.56], [1.0, 10.89, 11.86], [1.59, 2.92, 12.08], [5.33, 5.7, 12.34], [3.97, 13.86, 12.34], [1.57, 5.7, 12.34], [1.54, 13.86, 12.34], [1.59, 8.48, 12.6], [1.0, 0.51, 12.82], [3.1, 10.37, 13.01], [0.0, 2.21, 13.01], [3.87, 6.58, 13.34], [5.43, 14.73, 13.34], [5.2, 9.15, 13.38], [5.61, 4.07, 13.38], [3.1, 15.36, 13.41], [4.61, 1.19, 13.6], [1.12, 15.13, 13.79], [1.99, 6.97, 13.79], [3.69, 12.61, 13.82], [6.2, 6.56, 13.97], [3.1, 8.38, 14.75], [0.59, 2.33, 14.9], [5.09, 7.97, 14.93], [4.22, 16.12, 14.93], [1.51, 13.75, 15.13], [0.0, 15.89, 15.32], [2.51, 10.87, 15.34], [2.1, 5.79, 15.35], [2.33, 0.21, 15.38], [0.77, 8.36, 15.38], [6.2, 4.57, 15.71], [3.1, 12.73, 15.71], [4.1, 14.43, 15.9], [4.69, 6.46, 16.12], [2.23, 9.24, 16.38], [0.87, 1.08, 16.38], [4.67, 9.24, 16.38], [4.64, 1.08, 16.38], [4.69, 12.01, 16.64], [4.1, 4.05, 16.87], [0.0, 13.91, 17.06], [3.1, 5.75, 17.06], [0.77, 10.11, 17.38], [2.33, 1.96, 17.38], [2.1, 12.69, 17.42], [2.51, 7.6, 17.42], [6.2, 2.58, 17.45], [1.51, 4.73, 17.64], [4.22, 2.35, 17.84], [5.09, 10.51, 17.84], [0.59, 16.14, 17.86], [3.1, 10.1, 18.01], [0.0, 11.92, 18.8], [3.69, 5.87, 18.94], [1.99, 11.5, 18.97], [1.12, 3.35, 18.97], [4.61, 0.97, 19.17], [3.1, 3.12, 19.36], [5.61, 14.41, 19.38], [5.2, 9.32, 19.39], [5.43, 3.74, 19.42], [3.87, 11.9, 19.42], [3.1, 8.11, 19.75], [6.2, 16.26, 19.75], [1.0, 1.65, 19.94], [1.59, 10.0, 20.16], [5.33, 12.78, 20.42], [3.97, 4.62, 20.42], [1.57, 12.78, 20.42], [1.54, 4.62, 20.42], [1.59, 15.55, 20.69], [0.99, 7.59, 20.84], [3.13, 1.23, 21.07], [0.0, 9.31, 21.08], [3.88, 13.69, 21.43], [5.45, 5.51, 21.48], [5.19, 16.23, 21.47], [5.57, 11.16, 21.48], [3.14, 6.12, 21.48], [4.63, 8.32, 21.81], [1.13, 5.95, 21.86], [1.96, 14.06, 21.82], [3.66, 3.39, 21.93], [0.01, 13.62, 22.05], [3.06, 15.43, 22.83], [0.76, 9.49, 22.84], [5.04, 14.97, 22.96], [4.27, 6.84, 23.03], [1.52, 4.56, 23.24], [0.03, 6.83, 23.43], [2.58, 1.64, 23.52], [2.14, 12.71, 23.35], [2.36, 7.26, 23.35], [0.73, 15.41, 23.47], [0.02, 11.62, 23.85], [3.05, 3.58, 23.91], [4.22, 5.12, 23.97], [4.68, 13.48, 24.13], [2.19, 0.02, 24.44], [1.13, 8.37, 24.41], [4.48, 16.2, 24.51], [4.34, 7.69, 24.88], [4.74, 2.82, 24.98], [4.28, 11.4, 25.58], [0.2, 5.01, 25.15], [2.97, 12.79, 25.04], [0.64, 0.87, 25.27], [2.53, 9.5, 24.95], [2.16, 3.68, 25.56], [2.49, 14.6, 25.47], [5.95, 9.65, 25.09], [1.5, 11.92, 25.77], [4.23, 9.33, 25.84], [5.11, 1.18, 25.75], [0.88, 7.24, 25.96], [2.96, 0.74, 26.29], [0.78, 5.25, 36.47], [0.77, 3.19, 36.07], [5.43, 6.36, 35.95], [5.43, 4.14, 34.97], [0.77, 6.26, 34.13], [0.77, 4.2, 33.5], [5.42, 3.22, 33.12], [5.42, 5.25, 32.4], [0.77, 3.19, 31.64], [0.77, 5.24, 30.95], [5.43, 4.27, 30.55], [5.42, 6.29, 29.86], [0.82, 4.33, 29.14], [0.78, 6.22, 28.34], [5.44, 5.26, 27.97], [5.53, 3.22, 27.63], [0.78, 9.32, 36.47], [0.77, 7.27, 36.07], [5.43, 10.44, 35.95], [5.43, 8.22, 34.97], [0.77, 10.34, 34.13], [0.77, 8.28, 33.5], [5.42, 7.3, 33.12], [5.42, 9.33, 32.4], [0.77, 7.28, 31.65], [0.76, 9.3, 30.92], [5.41, 8.34, 30.54], [5.39, 10.34, 29.84], [0.77, 8.31, 29.11], [0.73, 10.22, 28.23], [5.39, 9.3, 27.95], [5.49, 7.25, 27.39], [0.78, 13.4, 36.47], [0.77, 11.35, 36.07], [5.43, 14.52, 35.95], [5.43, 12.29, 34.97], [0.77, 14.41, 34.13], [0.77, 12.36, 33.5], [5.42, 11.38, 33.12], [5.42, 13.4, 32.4], [0.77, 11.33, 31.64], [0.77, 13.37, 30.94], [5.41, 12.39, 30.59], [5.43, 14.42, 29.95], [0.68, 12.37, 29.12], [0.78, 14.3, 28.23], [5.43, 13.42, 28.02], [5.38, 11.34, 27.42], [0.78, 1.17, 36.47], [0.77, 15.43, 36.07], [5.43, 2.28, 35.95], [5.43, 0.06, 34.97], [0.77, 2.18, 34.13], [0.77, 0.12, 33.5], [5.42, 15.46, 33.12], [5.42, 1.17, 32.4], [0.78, 15.45, 31.64], [0.78, 1.15, 30.87], [5.45, 0.18, 30.49], [5.38, 2.2, 29.91], [1.0, 0.22, 28.99], [0.87, 2.02, 28.01], [5.46, 1.16, 28.05], [5.45, 15.43, 27.7], [3.88, 5.25, 36.47], [3.87, 3.19, 36.07], [2.32, 6.36, 35.95], [2.33, 4.14, 34.97], [3.87, 6.26, 34.13], [3.87, 4.2, 33.5], [2.32, 3.22, 33.12], [2.32, 5.25, 32.4], [3.87, 3.2, 31.66], [3.88, 5.22, 30.93], [2.34, 4.27, 30.56], [2.33, 6.31, 29.89], [3.87, 4.3, 29.06], [3.88, 6.24, 28.13], [2.34, 5.32, 28.01], [2.25, 3.32, 27.45], [3.88, 9.32, 36.47], [3.87, 7.27, 36.07], [2.32, 10.44, 35.95], [2.33, 8.22, 34.97], [3.87, 10.34, 34.13], [3.87, 8.28, 33.5], [2.32, 7.3, 33.12], [2.32, 9.33, 32.4], [3.88, 7.27, 31.66], [3.86, 9.28, 30.9], [2.32, 8.35, 30.54], [2.3, 10.36, 29.82], [3.86, 8.26, 29.06], [3.84, 10.28, 28.24], [2.32, 9.32, 27.93], [2.27, 7.28, 27.41], [3.88, 13.4, 36.47], [3.87, 11.35, 36.07], [2.32, 14.52, 35.95], [2.33, 12.29, 34.97], [3.87, 14.41, 34.13], [3.87, 12.36, 33.5], [2.32, 11.38, 33.12], [2.32, 13.4, 32.4], [3.85, 11.33, 31.64], [3.86, 13.36, 30.94], [2.31, 12.41, 30.54], [2.34, 14.43, 29.87], [3.87, 12.37, 29.1], [3.92, 14.31, 28.28], [2.31, 13.31, 28.12], [2.21, 11.36, 27.49], [3.88, 1.17, 36.47], [3.87, 15.43, 36.07], [2.32, 2.28, 35.95], [2.33, 0.06, 34.97], [3.87, 2.18, 34.13], [3.87, 0.12, 33.5], [2.32, 15.46, 33.12], [2.32, 1.17, 32.4], [3.88, 15.45, 31.65], [3.88, 1.16, 30.92], [2.33, 0.23, 30.55], [2.34, 2.27, 29.81], [3.78, 0.21, 29.09], [3.91, 2.24, 28.28], [2.5, 1.28, 27.53], [2.38, 15.13, 27.36]], "relaxed_positions_A": [[3.52, 1.74, 6.73], [0.89, 11.97, 6.88], [5.05, 0.98, 7.41], [4.06, 9.02, 7.39], [1.58, 6.74, 7.15], [5.7, 9.68, 6.86], [2.38, 3.98, 7.21], [1.93, 14.85, 7.28], [2.39, 9.68, 6.88], [0.6, 1.58, 6.95], [6.18, 13.73, 7.84], [2.89, 5.69, 7.81], [4.28, 7.17, 7.55], [4.72, 15.5, 7.69], [2.03, 2.24, 8.08], [0.97, 10.57, 7.95], [5.04, 1.66, 9.05], [4.06, 9.75, 9.01], [4.72, 4.85, 8.51], [3.99, 13.25, 8.78], [0.07, 6.83, 9.0], [2.9, 14.9, 8.78], [0.77, 3.16, 9.29], [2.21, 11.35, 9.33], [2.14, 5.8, 9.51], [2.45, 0.59, 9.02], [6.0, 11.69, 9.25], [1.39, 14.0, 9.63], [4.12, 11.6, 9.87], [5.05, 3.53, 9.85], [0.52, 9.09, 9.66], [3.1, 3.09, 9.72], [0.02, 4.86, 10.73], [3.63, 15.09, 10.85], [1.98, 4.36, 10.92], [1.06, 12.55, 10.89], [4.66, 10.33, 11.28], [3.06, 12.35, 11.33], [5.6, 7.31, 11.27], [5.12, 2.34, 11.43], [5.41, 12.98, 11.29], [3.88, 4.76, 11.32], [3.16, 0.92, 11.63], [0.02, 9.19, 11.56], [1.0, 10.89, 11.86], [1.59, 2.92, 12.08], [5.33, 5.7, 12.34], [3.97, 13.86, 12.34], [1.57, 5.7, 12.34], [1.54, 13.86, 12.34], [1.59, 8.48, 12.6], [1.0, 0.51, 12.82], [3.1, 10.37, 13.01], [0.0, 2.21, 13.01], [3.87, 6.58, 13.34], [5.43, 14.73, 13.34], [5.2, 9.15, 13.38], [5.61, 4.07, 13.38], [3.1, 15.36, 13.41], [4.61, 1.19, 13.6], [1.12, 15.13, 13.79], [1.99, 6.97, 13.79], [3.69, 12.61, 13.82], [6.2, 6.56, 13.97], [3.1, 8.38, 14.75], [0.59, 2.33, 14.9], [5.09, 7.97, 14.93], [4.22, 16.12, 14.93], [1.51, 13.75, 15.13], [0.0, 15.89, 15.32], [2.51, 10.87, 15.34], [2.1, 5.79, 15.35], [2.33, 0.21, 15.38], [0.77, 8.36, 15.38], [6.2, 4.57, 15.71], [3.1, 12.73, 15.71], [4.1, 14.43, 15.9], [4.69, 6.46, 16.12], [2.23, 9.24, 16.38], [0.87, 1.08, 16.38], [4.67, 9.24, 16.38], [4.64, 1.08, 16.38], [4.69, 12.01, 16.64], [4.1, 4.05, 16.87], [0.0, 13.91, 17.06], [3.1, 5.75, 17.06], [0.77, 10.11, 17.38], [2.33, 1.96, 17.38], [2.1, 12.69, 17.42], [2.51, 7.6, 17.42], [6.2, 2.58, 17.45], [1.51, 4.73, 17.64], [4.22, 2.35, 17.84], [5.09, 10.51, 17.84], [0.59, 16.14, 17.86], [3.1, 10.1, 18.01], [0.0, 11.92, 18.8], [3.69, 5.87, 18.94], [1.99, 11.5, 18.97], [1.12, 3.35, 18.97], [4.61, 0.97, 19.17], [3.1, 3.12, 19.36], [5.61, 14.41, 19.38], [5.2, 9.32, 19.39], [5.43, 3.74, 19.42], [3.87, 11.9, 19.42], [3.1, 8.11, 19.75], [6.2, 16.26, 19.75], [1.0, 1.65, 19.94], [1.59, 10.0, 20.16], [5.33, 12.78, 20.42], [3.97, 4.62, 20.42], [1.57, 12.78, 20.42], [1.54, 4.62, 20.42], [1.59, 15.55, 20.69], [0.97, 7.58, 20.82], [3.13, 1.21, 21.09], [0.0, 9.3, 21.1], [3.88, 13.7, 21.43], [5.45, 5.52, 21.48], [5.2, 16.22, 21.46], [5.57, 11.16, 21.47], [3.13, 6.13, 21.46], [4.62, 8.33, 21.81], [1.13, 5.96, 21.88], [1.96, 14.06, 21.84], [3.66, 3.39, 21.91], [0.01, 13.62, 22.04], [3.06, 15.44, 22.83], [0.78, 9.48, 22.83], [5.03, 14.96, 22.97], [4.26, 6.84, 23.03], [1.51, 4.54, 23.2], [0.02, 6.82, 23.44], [2.59, 1.63, 23.53], [2.13, 12.71, 23.35], [2.32, 7.22, 23.31], [0.74, 15.38, 23.47], [0.01, 11.6, 23.87], [3.05, 3.56, 23.9], [4.21, 5.1, 23.94], [4.65, 13.46, 24.1], [2.19, 0.0, 24.45], [1.14, 8.36, 24.43], [4.48, 16.18, 24.52], [4.28, 7.66, 24.86], [4.72, 2.8, 24.97], [4.28, 11.39, 25.59], [0.17, 4.99, 25.11], [2.96, 12.76, 25.05], [0.64, 0.88, 25.24], [2.53, 9.52, 24.9], [2.15, 3.7, 25.54], [2.49, 14.58, 25.47], [5.92, 9.59, 25.06], [1.46, 11.9, 25.74], [4.21, 9.31, 25.84], [5.11, 1.16, 25.76], [0.87, 7.21, 25.94], [2.95, 0.69, 26.29], [0.8, 5.28, 36.48], [0.8, 3.22, 36.08], [5.45, 6.39, 35.95], [5.45, 4.17, 34.98], [0.79, 6.29, 34.14], [0.79, 4.23, 33.51], [5.44, 3.25, 33.12], [5.45, 5.28, 32.41], [0.79, 3.19, 31.65], [0.79, 5.26, 30.96], [5.44, 4.27, 30.55], [5.44, 6.3, 29.88], [0.82, 4.35, 29.18], [0.8, 6.2, 28.33], [5.46, 5.25, 27.98], [5.61, 3.18, 27.65], [0.8, 9.35, 36.48], [0.8, 7.3, 36.08], [5.45, 10.47, 35.95], [5.45, 8.25, 34.98], [0.79, 10.37, 34.14], [0.79, 8.31, 33.51], [5.44, 7.33, 33.12], [5.45, 9.36, 32.41], [0.79, 7.29, 31.67], [0.79, 9.32, 30.92], [5.43, 8.33, 30.53], [5.42, 10.34, 29.84], [0.8, 8.32, 29.12], [0.76, 10.18, 28.17], [5.43, 9.3, 27.95], [5.52, 7.24, 27.38], [0.8, 13.43, 36.48], [0.8, 11.38, 36.08], [5.45, 14.55, 35.95], [5.45, 12.32, 34.98], [0.79, 14.44, 34.14], [0.79, 12.39, 33.51], [5.44, 11.41, 33.12], [5.45, 13.43, 32.41], [0.79, 11.35, 31.65], [0.8, 13.39, 30.93], [5.43, 12.39, 30.58], [5.45, 14.45, 29.96], [0.72, 12.36, 29.12], [0.79, 14.29, 28.26], [5.47, 13.4, 28.01], [5.42, 11.34, 27.42], [0.8, 1.2, 36.48], [0.8, 15.46, 36.08], [5.45, 2.31, 35.95], [5.45, 0.09, 34.98], [0.79, 2.21, 34.14], [0.79, 0.15, 33.51], [5.44, 15.49, 33.12], [5.45, 1.2, 32.41], [0.82, 15.47, 31.66], [0.81, 1.18, 30.87], [5.47, 0.18, 30.51], [5.38, 2.21, 29.92], [0.95, 0.15, 29.05], [0.91, 1.9, 27.94], [5.5, 1.13, 28.07], [5.47, 15.42, 27.65], [3.9, 5.28, 36.48], [3.9, 3.22, 36.08], [2.35, 6.39, 35.95], [2.35, 4.17, 34.98], [3.89, 6.29, 34.14], [3.89, 4.23, 33.51], [2.34, 3.25, 33.12], [2.34, 5.28, 32.41], [3.88, 3.21, 31.68], [3.9, 5.23, 30.91], [2.36, 4.27, 30.55], [2.35, 6.31, 29.9], [3.89, 4.25, 29.04], [3.91, 6.16, 28.04], [2.35, 5.32, 28.01], [2.15, 3.37, 27.42], [3.9, 9.35, 36.48], [3.9, 7.3, 36.08], [2.35, 10.47, 35.95], [2.35, 8.25, 34.98], [3.89, 10.37, 34.14], [3.89, 8.31, 33.51], [2.34, 7.33, 33.12], [2.34, 9.36, 32.41], [3.9, 7.28, 31.66], [3.89, 9.29, 30.89], [2.35, 8.34, 30.54], [2.34, 10.36, 29.83], [3.88, 8.26, 29.03], [3.87, 10.26, 28.22], [2.35, 9.33, 27.9], [2.29, 7.26, 27.41], [3.9, 13.43, 36.48], [3.9, 11.38, 36.08], [2.35, 14.55, 35.95], [2.35, 12.32, 34.98], [3.89, 14.44, 34.14], [3.89, 12.39, 33.51], [2.34, 11.41, 33.12], [2.34, 13.43, 32.41], [3.88, 11.34, 31.66], [3.89, 13.37, 30.93], [2.34, 12.41, 30.54], [2.39, 14.46, 29.86], [3.9, 12.34, 29.09], [3.96, 14.26, 28.24], [2.34, 13.3, 28.13], [2.25, 11.37, 27.46], [3.9, 1.2, 36.48], [3.9, 15.46, 36.08], [2.35, 2.31, 35.95], [2.35, 0.09, 34.98], [3.89, 2.21, 34.14], [3.89, 0.15, 33.51], [2.34, 15.49, 33.12], [2.34, 1.2, 32.41], [3.89, 15.46, 31.66], [3.89, 1.17, 30.91], [2.35, 0.22, 30.55], [2.38, 2.27, 29.81], [3.83, 0.19, 29.1], [3.93, 2.22, 28.24], [2.55, 1.38, 27.48], [2.4, 15.11, 27.33]], "largest_force_eV_per_A": 0.026}, "notes_on_the_results": {"warnings": ["Alone, the slab of CaTa₄O₁₁ has rearranged, moving an atom of O by 2.0 Å. Its bare levels are that slab's, and the work is measured against it.", "The method joins the film to the table's slab again only where under 0.5 J/m² of work is left, so this joined cell is the search's own, and may not be the lowest. A lower one would have a higher work, and could have another line-up and dipole.", "The comparison with measurements had each search's own bare slabs and joined cell, so it doesn't test a work that is found this way."]}, "run_times": ["structure search with the learned potential PET-MAD and D3 (288 atoms): 746 s on 16 vCPUs (AMD EPYC).", "r²SCAN+rVV10 potentials and edges of a bulk crystal in our DFT code (32 atoms): 14 s on 16 vCPUs (AMD EPYC).", "HSE06 band edges of a bulk crystal in our DFT code (32 atoms): 20 s on 60 vCPUs (AMD EPYC).", "r²SCAN+rVV10 relaxation of a slab in our DFT code, 3 runs (128 to 288 atoms): 231 to 3,490 s each on 16 vCPUs (AMD EPYC, Intel Xeon).", "r²SCAN+rVV10 single point of a slab in our DFT code (288 atoms): 297 s on 60 vCPUs (AMD EPYC).", "r²SCAN+rVV10 single point of a slab in our DFT code, 2 runs (128 to 160 atoms): 219 to 231 s each on 16 vCPUs (Intel Xeon).", "r²SCAN+rVV10 single point of the table's slab in our DFT code (160 atoms): 231 s on 16 vCPUs (Intel Xeon).", "HSE06 band edges of CaTa₄O₁₁, at listed points and over the zone, in our DFT code (32 atoms): 94 s on 16 vCPUs (AMD EPYC)."]}